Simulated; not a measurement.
{"formula": "Ba4LuIr3O12", "space_group": "R-3m", "property": "Bader charges", "method": {"name": "r²SCAN, with Bader's analysis of the density", "program": "our DFT code", "known_error": "In our tests on over 100 crystals, our DFT code's and VASP's mean charges of an element differed by 0.01 e in the median, and by about 0.3 e at most, in perchlorates, where our DFT code's match a calculation with all the electrons."}, "notes": ["Sites are numbered by element in the order of the structure's list, and are given only where an element's atoms differ by 0.05 e or more.", "A Bader charge is not an oxidation state: in a salt it's usually smaller, and in an alloy it also counts how the atoms share the space.", "Our own script averages the atoms' charges, and gives any maximum of the density on a bond between two like atoms of a non-metal or metalloid to those atoms.", "Electrons between the atoms, as in an electride, count as an atom's unless the density has a maximum there.", "The values leave out spin–orbit coupling.", "The remaining notes are on the crystal's structure and ground state.", "Without a U, r²SCAN can turn an insulating oxide or halide with moments into a metal.", "The magnetic orders were compared without spin–orbit coupling, which is strong on Ir, and can change which is lowest.", "r²SCAN can give a metal moments that are too large, or that the real one lacks, and can choose the wrong order."], "values": {"mean_charges_e": {"Ba": 1.62, "Lu": 2.17, "Ir": 1.74, "O": -1.16}, "charges_of_unlike_sites_e": {"Ir1": 1.6, "Ir2": 1.81, "O1": -1.1, "O2": -1.22}, "mean_basin_volumes_Å3": {"Ba": 22.7, "Lu": 11.1, "Ir": 11.4, "O": 12.7}}, "structure": {"cell": {"a": 5.854, "c": 29.118}, "sites": [["Ba", "6c", 0, 0, 0.1283], ["Ba", "6c", 0, 0, 0.2871], ["Lu", "3a", 0, 0, 0], ["Ir", "3b", 0, 0, 0.5], ["Ir", "6c", 0, 0, 0.4134], ["O", "18h", 0.1575, 0.8425, 0.4573], ["O", "18h", 0.1589, 0.8411, 0.6242]], "relaxed_in": "r²SCAN", "starting_structure": "a guess, made by putting other elements into another crystal's structure, and relaxing or resizing it with learned potentials"}, "ground_state": {"method": "r²SCAN", "program": "our DFT code", "energy_above_hull_meV_per_atom": 0, "magnetic_order": "antiferromagnetic"}, "notes_on_the_results": {"notes": ["The remaining notes are on the crystal's structure and ground state.", "The crystal's relaxation began in space group C2/m with 20 atoms in the primitive cell, and ended within 0.03 Å of the higher symmetry of space group R-3m.", "The ground state's Fermi level lies about 0.4 eV below a gap of about 0.3 eV, with 4 holes between them for every 40 atoms."]}, "run_times": {"this_property": ["Our DFT code, r²SCAN single point with Bader charges (40 atoms, 200 k-points, spin-polarised): 4.7 min on 16 vCPUs (Intel Xeon)."]}}